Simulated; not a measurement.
{"material": "Fm-3m YP(100) on I4₁/amd HfSiO₄(110)", "family": "metals on semiconductors and insulators", "design": {"substrate": "HfSiO4", "film": "YP", "fit": 1}, "method": "One abrupt interface between two stoichiometric slabs in vacuum, at 0 K, with the film strained to the substrate. Indices are on the axes of each space group's standard setting. Each crystal was relaxed beforehand in r²SCAN+rVV10 in VASP. The learned potential PET-MAD ranked its faces and endings, and with D3 chose the arrangement, and but for magnetic metals and some other magnets set the film's thinning and inner displacements and each slab's far face, which DFT holds as they are. r²SCAN+rVV10 in our DFT code (PAW, 480 eV, dipole correction) relaxed up to 6 Å on each side of the interface, and the same atoms of each slab alone, for up to three pairs of endings. The values are those of the pair with the highest work of separation less the cost of its two cuts, which is the potential's less what the bare slabs gain in DFT. Band edges are those of the unstrained bulk crystals in HSE06, plus any spin–orbit shift from r²SCAN in VASP, lined up by the atoms' potentials in each slab's middle, and followed to the interface along any field there.", "check_against_measurements": {"summary": "The barriers were compared with published measurements on 249 pairs, whatever face was measured and with a pair's two barriers related by its measured gap, and were 0.45 eV off for electrons and 0.53 for holes (root mean square), with the largest misses on wide gaps. Their differences between two substrates under one metal beat predicting none, though for electrons only narrowly without the gaps of over 5 eV, but those between two metals on one substrate didn't: they were 0.44 eV off against 0.38, though 70% of those measured at 0.2 eV or more had the right sign. The works were compared with those of 62 pairs, mostly from liquid drops on ceramics or glass and then raised by 28% (the median by which the solid metals' calculated surface energies exceed their liquids' measured surface tensions), and were 0.76 J/m² too high on average, most of all on nitrides, SiC and diamond, and their differences were worse than predicting none (1.04 against 0.54 J/m²). The dipole is unchecked. Where two metals' barriers were calculated to differ by 0.65 eV or more, the measured difference was typically a third of that, so a ranking of metals is the calculation's, and may not hold in real contacts. The 25 electron barriers that were calculated at 0.6 eV or less, with 1.5 eV or more for holes, were 0.5 eV too low on average. About a fifth of the library was added after this comparison: most of its magnets, ordered alloys and semimetals, every crystal of over 24 atoms, and those with Pr, Nd or a noble gas. Eleven electron barriers with those metals, seven of them Cr's, were then 0.77 eV off, or 0.43 without Cr on BN, which was 2.2 eV too low. Three more were stopped unfinished.", "properties": {"electron barrier": {"bar": "missed, with an error in a change of substrate of 0.63 eV, against a bar of 0.40 and 1.31 for predicting no change", "least_change_taken_as_resolved": "0.65 eV"}, "hole barrier": {"bar": "missed, with an error in a change of substrate of 0.80 eV, against a bar of 0.40 and 1.71 for predicting no change", "least_change_taken_as_resolved": "0.8 eV"}}, "failed": {"a barrier's change between two metals on one substrate": "an error of 0.44 eV, against a bar of 0.40 and 0.38 for predicting no change", "work of separation": "an error in a change of 1.04 J/m², against a bar of 0.45 and 0.54 for predicting no change"}}, "known_limit": "Against measurements of liquid metals on crystals with a gap, this method's works of separation did worse than predicting no change. They are those of ideal, clean faces, and can be many times the measured ones, above all on diamond, SiC and nitrides.", "warnings": ["Nothing tests how far the two crystals would react in time, or whether this interface could be grown. Other faces, endings or oxygen contents can give very different values."], "caution": "Some of these results are doubtful; see the notes after them.", "substrate": {"formula": "HfSiO4", "space_group": "I4_1/amd", "lattice_lengths_A": [6.557, 6.557, 5.963], "face": "(110)", "cells_in_the_ending": 1, "outer_planes_before_relaxing": "O₂, HfSi at 0.9 Å, O₂ at 1.7 Å, O₂ at 2.3 Å", "on_the_relaxed_bare_face": "each element's outermost atom lies at a depth of 0.0 Å for O, 0.8 Å for Si and 1.0 Å for Hf", "hse06_gap_eV": 7.29, "r2scan_rvv10_gap_without_spin_orbit_coupling_eV": 6.06, "spin_orbit_coupling_included": true, "bare_ionisation_energy_eV": 9.47, "bare_electron_affinity_eV": 2.18}, "film": {"formula": "YP", "space_group": "Fm-3m", "lattice_lengths_A": [5.67, 5.67, 5.67], "face": "(100)", "cells_in_the_ending": 1, "outer_planes_before_relaxing": "YP, YP at 2.8 Å", "on_the_relaxed_bare_face": "each element's outermost atom lies at a depth of 0.0 Å for P and 0.1 Å for Y", "note": "The lattice lengths are the unstrained crystal's, and the bare levels the strained film's.", "bare_work_function_eV": 3.97}, "fit": "7 cells of YP(100) on 4 of HfSiO₄(110), with [001] along [1-1-1], in 110.6 Å² and 262 atoms; the film is strained by +2.1% and −3.8% in the plane and +0.4% along its normal", "values": {"electron_barrier_eV": 2.29, "hole_barrier_eV": 5.0, "work_of_separation_J_per_m2": 0.61, "shortest_distance_across_A": 2.34, "interface_dipole_eV": -0.49}, "standard_errors": {}, "definitions": {"electron_barrier_eV": "The substrate's conduction edge less the Fermi level.", "hole_barrier_eV": "The Fermi level less the substrate's valence edge.", "work_of_separation_J_per_m2": "The energy to part the interface into two relaxed slabs, with the film still strained.", "shortest_distance_across_A": "The shortest distance between an atom of the substrate and one of the film.", "interface_dipole_eV": "How far joining raises the film's levels against the substrate's, from where a common vacuum level puts them."}, "search": ["the learned potential PET-MAD, with D3's dispersion, relaxed 32 placings, and has a work of separation of 0.65 J/m² for this one", "HfSiO₄ ends, before relaxing and in one cell of its face, in O₂, HfSi at 0.9 Å, O₂ at 1.7 Å, O₂ at 2.3 Å", "YP ends, before relaxing and in one cell of its face, in YP, YP at 2.8 Å"], "other_endings": [], "bonding": "shortest distance across 2.34 Å (Y–O, the film's atom first); contacts within 1.17 times their covalent radii and 0.7 Å of both atoms' shortest: Y–O 7.2 per nm² at 2.34–2.71 Å, P–Hf 1.8 per nm² at 2.77–2.97 Å, Y–Si 0.9 per nm² at 3.10 Å", "structure": {"cell_A": [[5.512, 0.0, 0.0], [1.875, 20.061, 0.0], [0.0, 0.0, 46.08]], "symbols": "O O Hf Si O O O O Hf Si O O O O Hf Si O O O O Hf Si O O O O Hf Si O O O O Hf Si O O O O Hf Si O O O O Hf Si O O O O Hf Si O O O O Hf Si O O O O Hf Si O O O O Hf Si O O O O Hf Si O O O O Hf Si O O O O Hf Si O O O O Hf Si O O O O Hf Si O O O O Hf Si O O O O Hf Si O O O O Hf Si O O O O Hf Si O O O O Hf Si O O O O Hf Si O O O O Hf Si O O O O Hf Si O O O O Hf Si O O O O Hf Si O O O O Hf Si O O O O Hf Si O O O O Hf Si O O O O Hf Si O O O O Hf Si O O Y P Y P Y P Y P Y P Y P Y P Y P Y P Y P Y P Y P Y P Y P Y P Y P Y P Y P Y P Y P Y P Y P Y P Y P Y P Y P Y P Y P Y P Y P Y P Y P Y P Y P Y P", "substrate_atoms": 192, "positions_from_the_learned_potential_A": [[4.17, 1.08, 7.15], [4.59, 3.93, 7.13], [4.63, 20.06, 8.19], [4.37, 2.51, 7.93], [3.02, 2.21, 8.88], [5.7, 2.81, 8.9], [1.32, 0.43, 9.58], [1.9, 4.59, 9.59], [1.61, 2.51, 10.4], [5.51, 0.0, 10.43], [5.38, 1.36, 11.29], [3.36, 3.65, 11.28], [0.61, 3.65, 11.88], [2.62, 1.36, 11.88], [4.37, 2.51, 12.74], [2.76, -0.0, 12.74], [4.68, 4.57, 13.6], [4.06, 0.44, 13.6], [2.92, 2.95, 14.2], [0.31, 2.07, 14.2], [5.51, -0.0, 15.06], [1.61, 2.51, 15.06], [1.47, 3.88, 15.92], [1.75, 1.14, 15.92], [4.51, 1.14, 16.52], [4.23, 3.88, 16.52], [2.76, -0.0, 17.38], [4.37, 2.51, 17.38], [3.06, 2.07, 18.23], [5.67, 2.95, 18.23], [1.3, 0.44, 18.84], [1.92, 4.57, 18.84], [1.61, 2.51, 19.7], [5.51, -0.0, 19.7], [5.38, 1.35, 20.57], [3.35, 3.66, 20.57], [0.59, 3.65, 21.17], [2.63, 1.35, 21.16], [4.36, 2.51, 21.96], [4.65, 20.05, 22.02], [4.67, 4.62, 22.89], [4.06, 0.43, 22.9], [2.94, 2.91, 23.44], [0.26, 2.13, 23.43], [0.04, 0.02, 24.24], [1.6, 2.51, 24.3], [1.62, 3.86, 25.21], [1.55, 1.16, 25.17], [1.88, 6.09, 7.15], [2.3, 8.94, 7.13], [5.98, 5.01, 8.19], [2.08, 7.52, 7.93], [0.73, 7.23, 8.88], [3.42, 7.83, 8.9], [4.54, 5.44, 9.58], [5.12, 9.61, 9.59], [4.84, 7.52, 10.4], [3.22, 5.02, 10.43], [3.09, 6.38, 11.29], [1.07, 8.67, 11.28], [3.83, 8.67, 11.88], [5.84, 6.38, 11.88], [2.08, 7.52, 12.74], [5.98, 5.02, 12.74], [2.39, 9.59, 13.6], [1.77, 5.46, 13.6], [6.14, 7.96, 14.2], [3.53, 7.08, 14.2], [3.22, 5.02, 15.06], [4.84, 7.52, 15.06], [4.7, 8.89, 15.92], [4.98, 6.15, 15.92], [2.22, 6.15, 16.52], [1.94, 8.89, 16.52], [5.98, 5.02, 17.38], [2.08, 7.52, 17.38], [0.78, 7.08, 18.23], [3.38, 7.96, 18.23], [4.53, 5.46, 18.84], [5.15, 9.59, 18.84], [4.84, 7.52, 19.7], [3.22, 5.02, 19.7], [3.11, 6.37, 20.59], [1.08, 8.68, 20.58], [3.84, 8.67, 21.21], [5.87, 6.36, 21.13], [2.08, 7.52, 22.02], [5.97, 5.02, 22.0], [2.38, 9.56, 22.93], [1.78, 5.43, 22.87], [6.11, 7.76, 23.45], [3.48, 7.18, 23.63], [3.18, 4.97, 24.25], [4.88, 7.44, 24.49], [5.34, 8.73, 25.43], [4.61, 6.04, 25.36], [5.11, 11.11, 7.15], [5.52, 13.96, 7.13], [3.69, 10.03, 8.19], [5.31, 12.54, 7.93], [3.96, 12.24, 8.88], [6.64, 12.84, 8.9], [2.25, 10.46, 9.58], [2.84, 14.62, 9.59], [2.55, 12.54, 10.4], [6.45, 10.03, 10.43], [6.32, 11.39, 11.29], [4.3, 13.68, 11.28], [1.54, 13.68, 11.88], [3.56, 11.39, 11.88], [5.31, 12.54, 12.74], [3.69, 10.03, 12.74], [5.61, 14.6, 13.6], [5.0, 10.47, 13.6], [3.85, 12.98, 14.2], [1.25, 12.1, 14.2], [0.94, 10.03, 15.06], [2.55, 12.54, 15.06], [2.41, 13.91, 15.92], [2.69, 11.17, 15.92], [5.44, 11.17, 16.52], [5.17, 13.91, 16.52], [3.69, 10.03, 17.38], [5.31, 12.54, 17.38], [4.0, 12.1, 18.23], [6.61, 12.98, 18.23], [2.24, 10.47, 18.84], [2.86, 14.6, 18.84], [2.55, 12.54, 19.7], [0.94, 10.03, 19.7], [6.31, 11.38, 20.6], [4.29, 13.68, 20.58], [1.54, 13.68, 21.23], [3.56, 11.4, 21.26], [5.3, 12.55, 22.03], [3.71, 10.01, 22.09], [5.58, 14.64, 22.9], [4.98, 10.42, 23.02], [3.9, 13.03, 23.6], [1.21, 12.07, 23.52], [1.01, 10.06, 24.34], [2.52, 12.57, 24.38], [2.19, 13.99, 25.06], [2.78, 11.16, 25.14], [2.82, 16.12, 7.15], [3.24, 18.97, 7.13], [6.92, 15.04, 8.19], [3.02, 17.55, 7.93], [1.67, 17.26, 8.88], [4.35, 17.86, 8.9], [5.48, 15.47, 9.58], [6.06, 19.64, 9.59], [5.77, 17.55, 10.4], [4.16, 15.05, 10.43], [4.03, 16.41, 11.29], [2.01, 18.7, 11.28], [4.77, 18.7, 11.88], [6.78, 16.41, 11.88], [3.02, 17.55, 12.74], [6.92, 15.05, 12.74], [3.33, 19.62, 13.6], [2.71, 15.49, 13.6], [7.08, 18.0, 14.2], [4.47, 17.11, 14.2], [4.16, 15.05, 15.06], [5.77, 17.55, 15.06], [5.64, 18.92, 15.92], [5.91, 16.18, 15.92], [3.16, 16.18, 16.52], [2.88, 18.92, 16.52], [6.92, 15.05, 17.38], [3.02, 17.55, 17.38], [1.71, 17.11, 18.23], [4.32, 18.0, 18.23], [5.47, 15.49, 18.84], [6.08, 19.62, 18.84], [5.77, 17.55, 19.7], [4.16, 15.05, 19.7], [4.03, 16.4, 20.59], [2.01, 18.71, 20.59], [4.78, 18.67, 21.21], [6.78, 16.42, 21.19], [3.02, 17.55, 22.03], [6.9, 15.06, 22.06], [3.33, 19.64, 22.87], [2.71, 15.53, 22.91], [7.11, 17.95, 23.57], [4.4, 17.25, 23.68], [4.11, 15.06, 24.35], [5.81, 17.57, 24.52], [5.93, 19.02, 25.33], [5.78, 16.07, 25.2], [6.08, 20.01, 38.82], [3.32, 20.01, 38.95], [3.32, 20.01, 36.09], [6.08, 20.01, 36.07], [6.08, 20.01, 33.24], [3.32, 20.01, 33.24], [3.31, 20.03, 30.42], [6.06, 20.02, 30.44], [6.03, 19.9, 27.6], [3.26, 19.9, 27.69], [1.32, 2.81, 38.82], [4.08, 2.81, 38.95], [4.08, 2.81, 36.09], [1.32, 2.81, 36.07], [1.32, 2.81, 33.24], [4.08, 2.81, 33.24], [4.1, 2.8, 30.31], [1.34, 2.81, 30.37], [1.37, 2.82, 27.42], [4.14, 2.79, 27.35], [1.07, 8.54, 38.82], [3.83, 8.55, 38.95], [3.83, 8.54, 36.09], [1.07, 8.55, 36.07], [1.07, 8.54, 33.24], [3.82, 8.54, 33.24], [3.75, 8.57, 30.43], [0.98, 8.58, 30.46], [0.86, 8.51, 27.66], [3.57, 8.53, 27.74], [3.95, 5.68, 38.82], [1.2, 5.68, 38.95], [1.19, 5.68, 36.09], [3.95, 5.68, 36.07], [3.95, 5.68, 33.24], [1.19, 5.68, 33.24], [1.22, 5.67, 30.4], [3.98, 5.66, 30.46], [4.05, 5.7, 27.66], [1.32, 5.72, 27.68], [6.33, 14.28, 38.82], [3.58, 14.28, 38.95], [3.57, 14.28, 36.09], [6.33, 14.28, 36.07], [6.33, 14.28, 33.24], [3.57, 14.28, 33.24], [3.63, 14.25, 30.29], [6.39, 14.26, 30.35], [6.55, 14.49, 27.1], [3.82, 14.39, 27.34], [3.7, 11.41, 38.82], [6.46, 11.41, 38.95], [6.46, 11.41, 36.09], [3.7, 11.41, 36.07], [3.7, 11.41, 33.24], [6.45, 11.41, 33.24], [6.4, 11.44, 30.28], [3.64, 11.44, 30.34], [3.55, 11.26, 27.4], [6.28, 11.39, 27.37], [3.45, 17.14, 38.82], [6.21, 17.14, 38.95], [6.2, 17.14, 36.09], [3.45, 17.14, 36.07], [3.45, 17.14, 33.24], [6.2, 17.14, 33.24], [6.25, 17.11, 30.49], [3.5, 17.12, 30.51], [3.54, 17.19, 27.82], [6.34, 17.15, 27.85]], "relaxed_positions_A": [[4.17, 1.08, 7.15], [4.59, 3.93, 7.13], [4.63, 20.06, 8.19], [4.37, 2.51, 7.93], [3.02, 2.21, 8.88], [5.7, 2.81, 8.9], [1.32, 0.43, 9.58], [1.9, 4.59, 9.59], [1.61, 2.51, 10.4], [5.51, 0.0, 10.43], [5.38, 1.36, 11.29], [3.36, 3.65, 11.28], [0.61, 3.65, 11.88], [2.62, 1.36, 11.88], [4.37, 2.51, 12.74], [2.76, 0.0, 12.74], [4.68, 4.57, 13.6], [4.06, 0.44, 13.6], [2.92, 2.95, 14.2], [0.31, 2.07, 14.2], [5.51, 0.0, 15.06], [1.61, 2.51, 15.06], [1.47, 3.88, 15.92], [1.75, 1.14, 15.92], [4.51, 1.14, 16.52], [4.23, 3.88, 16.52], [2.76, 0.0, 17.38], [4.37, 2.51, 17.38], [3.06, 2.07, 18.23], [5.67, 2.95, 18.23], [1.3, 0.44, 18.84], [1.92, 4.57, 18.84], [1.61, 2.51, 19.7], [5.51, 0.0, 19.7], [5.37, 1.36, 20.54], [3.35, 3.64, 20.54], [0.58, 3.63, 21.12], [2.62, 1.34, 21.14], [4.38, 2.51, 21.95], [4.66, 20.06, 22.01], [4.69, 4.61, 22.85], [4.09, 0.44, 22.87], [2.97, 2.9, 23.42], [0.29, 2.11, 23.38], [0.06, 0.04, 24.26], [1.61, 2.52, 24.24], [1.57, 3.88, 25.11], [1.59, 1.2, 25.15], [1.88, 6.09, 7.15], [2.3, 8.94, 7.13], [5.98, 5.01, 8.19], [2.08, 7.52, 7.93], [0.73, 7.23, 8.88], [3.42, 7.83, 8.9], [4.54, 5.44, 9.58], [5.12, 9.61, 9.59], [4.84, 7.52, 10.4], [3.22, 5.02, 10.43], [3.09, 6.38, 11.29], [1.07, 8.67, 11.28], [3.83, 8.67, 11.88], [5.84, 6.38, 11.88], [2.08, 7.52, 12.74], [5.98, 5.02, 12.74], [2.39, 9.59, 13.6], [1.77, 5.46, 13.6], [6.14, 7.96, 14.2], [3.53, 7.08, 14.2], [3.22, 5.02, 15.06], [4.84, 7.52, 15.06], [4.7, 8.89, 15.92], [4.98, 6.15, 15.92], [2.22, 6.15, 16.52], [1.94, 8.89, 16.52], [5.98, 5.02, 17.38], [2.08, 7.52, 17.38], [0.78, 7.08, 18.23], [3.38, 7.96, 18.23], [4.53, 5.46, 18.84], [5.15, 9.59, 18.84], [4.84, 7.52, 19.7], [3.22, 5.02, 19.7], [3.12, 6.39, 20.56], [1.08, 8.68, 20.57], [3.85, 8.68, 21.25], [5.91, 6.3, 20.98], [2.07, 7.5, 22.04], [5.99, 5.02, 21.95], [2.33, 9.55, 23.01], [1.88, 5.34, 22.71], [6.01, 7.38, 23.28], [3.42, 7.14, 23.65], [3.17, 4.96, 24.22], [4.89, 7.35, 24.42], [5.49, 8.65, 25.26], [4.61, 5.98, 25.32], [5.11, 11.11, 7.15], [5.52, 13.96, 7.13], [3.69, 10.03, 8.19], [5.31, 12.54, 7.93], [3.96, 12.24, 8.88], [6.64, 12.84, 8.9], [2.25, 10.46, 9.58], [2.84, 14.62, 9.59], [2.55, 12.54, 10.4], [6.45, 10.03, 10.43], [6.32, 11.39, 11.29], [4.3, 13.68, 11.28], [1.54, 13.68, 11.88], [3.56, 11.39, 11.88], [5.31, 12.54, 12.74], [3.69, 10.03, 12.74], [5.61, 14.6, 13.6], [5.0, 10.47, 13.6], [3.85, 12.98, 14.2], [1.25, 12.1, 14.2], [0.94, 10.03, 15.06], [2.55, 12.54, 15.06], [2.41, 13.91, 15.92], [2.69, 11.17, 15.92], [5.44, 11.17, 16.52], [5.17, 13.91, 16.52], [3.69, 10.03, 17.38], [5.31, 12.54, 17.38], [4.0, 12.1, 18.23], [6.61, 12.98, 18.23], [2.24, 10.47, 18.84], [2.86, 14.6, 18.84], [2.55, 12.54, 19.7], [0.94, 10.03, 19.7], [6.3, 11.4, 20.56], [4.3, 13.67, 20.54], [1.56, 13.7, 21.18], [3.53, 11.39, 21.28], [5.3, 12.55, 22.02], [3.67, 10.01, 22.16], [5.59, 14.66, 22.86], [4.98, 10.47, 23.05], [3.91, 13.1, 23.52], [1.25, 12.14, 23.46], [1.01, 10.27, 24.49], [2.55, 12.66, 24.31], [2.2, 14.08, 24.96], [2.88, 11.27, 25.07], [2.82, 16.12, 7.15], [3.24, 18.97, 7.13], [6.92, 15.04, 8.19], [3.02, 17.55, 7.93], [1.67, 17.26, 8.88], [4.35, 17.86, 8.9], [5.48, 15.47, 9.58], [6.06, 19.64, 9.59], [5.77, 17.55, 10.4], [4.16, 15.05, 10.43], [4.03, 16.41, 11.29], [2.01, 18.7, 11.28], [4.77, 18.7, 11.88], [6.78, 16.41, 11.88], [3.02, 17.55, 12.74], [6.92, 15.05, 12.74], [3.33, 19.62, 13.6], [2.71, 15.49, 13.6], [7.08, 18.0, 14.2], [4.47, 17.11, 14.2], [4.16, 15.05, 15.06], [5.77, 17.55, 15.06], [5.64, 18.92, 15.92], [5.91, 16.18, 15.92], [3.16, 16.18, 16.52], [2.88, 18.92, 16.52], [6.92, 15.05, 17.38], [3.02, 17.55, 17.38], [1.71, 17.11, 18.23], [4.32, 18.0, 18.23], [5.47, 15.49, 18.84], [6.08, 19.62, 18.84], [5.77, 17.55, 19.7], [4.16, 15.05, 19.7], [4.03, 16.41, 20.56], [2.02, 18.7, 20.57], [4.79, 18.68, 21.18], [6.78, 16.43, 21.16], [3.03, 17.57, 22.03], [6.92, 15.07, 22.03], [3.34, 19.63, 22.86], [2.74, 15.56, 22.84], [7.12, 17.96, 23.55], [4.4, 17.26, 23.66], [4.13, 15.11, 24.31], [5.82, 17.59, 24.5], [5.9, 19.06, 25.26], [5.8, 16.08, 25.15], [6.09, 20.0, 38.74], [3.33, 20.0, 38.86], [3.33, 20.0, 36.01], [6.09, 20.0, 35.98], [6.09, 20.0, 33.16], [3.33, 20.0, 33.16], [3.3, 20.03, 30.34], [6.05, 20.02, 30.35], [6.0, 19.91, 27.55], [3.22, 19.88, 27.54], [1.33, 2.81, 38.74], [4.09, 2.81, 38.86], [4.09, 2.81, 36.01], [1.33, 2.81, 35.98], [1.33, 2.81, 33.16], [4.09, 2.81, 33.16], [4.1, 2.8, 30.27], [1.34, 2.8, 30.26], [1.37, 2.79, 27.32], [4.14, 2.78, 27.22], [1.08, 8.54, 38.74], [3.84, 8.54, 38.86], [3.83, 8.54, 36.01], [1.08, 8.54, 35.98], [1.08, 8.54, 33.16], [3.83, 8.54, 33.16], [3.77, 8.55, 30.33], [1.0, 8.58, 30.35], [0.9, 8.46, 27.56], [3.62, 8.53, 27.57], [3.96, 5.67, 38.74], [1.21, 5.68, 38.86], [1.2, 5.67, 36.01], [3.96, 5.68, 35.98], [3.96, 5.67, 33.16], [1.2, 5.67, 33.16], [1.23, 5.65, 30.33], [3.99, 5.66, 30.36], [4.05, 5.68, 27.59], [1.33, 5.71, 27.55], [6.34, 14.27, 38.74], [3.58, 14.27, 38.86], [3.58, 14.27, 36.01], [6.34, 14.27, 35.98], [6.34, 14.27, 33.16], [3.58, 14.27, 33.16], [3.64, 14.24, 30.26], [6.4, 14.23, 30.21], [6.57, 14.53, 27.0], [3.85, 14.4, 27.19], [3.71, 11.41, 38.74], [6.47, 11.41, 38.86], [6.46, 11.41, 36.01], [3.71, 11.41, 35.98], [3.71, 11.4, 33.16], [6.46, 11.4, 33.16], [6.42, 11.43, 30.27], [3.66, 11.43, 30.21], [3.53, 11.29, 27.32], [6.25, 11.34, 27.03], [3.46, 17.14, 38.74], [6.22, 17.14, 38.86], [6.21, 17.14, 36.01], [3.46, 17.14, 35.98], [3.46, 17.14, 33.16], [6.21, 17.14, 33.16], [6.26, 17.1, 30.42], [3.5, 17.1, 30.41], [3.55, 17.18, 27.75], [6.35, 17.17, 27.74]], "largest_force_eV_per_A": 0.041}, "notes_on_the_results": {"warnings": ["YP has few states at its Fermi level, which its faces, strain or doping can therefore move, and it's calculated without spin–orbit coupling."]}, "run_times": ["structure search with the learned potential PET-MAD and D3 (262 atoms): 759 s on 16 vCPUs (AMD EPYC).", "r²SCAN+rVV10 potentials and edges of a bulk crystal in our DFT code (12 atoms): 7 s on 16 vCPUs (AMD EPYC).", "HSE06 band edges of a bulk crystal in our DFT code (12 atoms): 29 s on 16 vCPUs (Intel Xeon).", "r²SCAN+rVV10 relaxation of a slab in our DFT code, 3 runs (70 to 262 atoms): 61 to 2,907 s each on 16 vCPUs (Intel Xeon).", "r²SCAN+rVV10 single point of a slab in our DFT code (262 atoms): 389 s on 60 vCPUs (Intel Xeon).", "r²SCAN+rVV10 single point of a slab in our DFT code, 2 runs (70 to 192 atoms): 97 to 370 s each on 16 vCPUs (Intel Xeon)."]}